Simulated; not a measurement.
{"formula": "SrBi2Mo4O16", "space_group": "C2/c", "property": "orbital make-up of the electronic states", "method": {"name": "r²SCAN, with Löwdin's projections of the states", "program": "our DFT code", "known_error": "In our tests on 61 crystals, our DFT code and VASP agreed within 0.05 eV on a centre and 1 point on a share nine times in ten, but another choice of orbitals often changes a share by 10 to 60% of itself, and typically moves a centre by 0.1 eV, or by 0.3 for an early metal's d and 0.7 for a metal's p."}, "notes": ["Our DFT code projects the states on free atoms' orbitals, made orthogonal by Löwdin's method, and our own script averages over energy, so counts and shares are approximate.", "A shell's centre is the mean energy of the middle 80% of its filled states, over all its element's atoms, and its marks are the means around their 10% and 90% points. Its count includes its share of the bonds, so a formally empty shell has one too.", "What a shell has below the lowest energy that is counted, as in the 2s bands of N, O and F, is left out, so its count can be short.", "Energies are from the valence-band top, and states are counted down to −12 eV, or −17 for Bi 6s. A shell may have gaps between its marks, so its centre is a mean and needn't be a level. Weight in a distant band can pull a mark far out, and the centre too.", "The shares of the highest filled and the lowest empty state are means over any states that are degenerate with them. Those within 0.3 eV can differ, since a flatter band nearby can outweigh that state.", "The rest of the states lies in shells that aren't named, such as most elements' outer s, or in no orbital, as between the atoms. Most metals' empty p shells aren't projected on, so their neighbours' counts and shares take in part of that weight.", "The empty d shell of Sr is projected on for the shares, and not for the counts.", "The d shell of Sr is wide enough to take in part of the neighbours' states, so its weight in the filled states can be too high.", "These states are calculated without spin–orbit coupling, which would split Bi 6p.", "The remaining notes are on the crystal's structure and ground state.", "With spin–orbit coupling a gap in r²SCAN is usually too narrow, so it needn't be nearer the real one than the gap without."], "caution": "The crystal's structure or ground state is in some doubt; see the notes after the results.", "structure": {"cell": {"a": 5.295, "b": 12.699, "c": 19.122, "beta": 90.93}, "sites": [["Sr", "4e", 0, 0.0288, 0.25], ["Bi", "8f", 0.0021, 0.1481, 0.4604], ["Mo", "8f", 0.0066, 0.2627, 0.8431], ["Mo", "8f", 0.0124, 0.4419, 0.0948], ["O", "8f", 0.1221, 0.141, 0.8183], ["O", "8f", 0.1286, 0.4198, 0.3267], ["O", "8f", 0.1466, 0.3272, 0.0517], ["O", "8f", 0.1588, 0.2462, 0.5745], ["O", "8f", 0.2145, 0.3103, 0.7172], ["O", "8f", 0.2333, 0.1456, 0.1398], ["O", "8f", 0.2371, 0.4859, 0.4635], ["O", "8f", 0.2451, 0.4581, 0.6096]], "relaxed_in": "r²SCAN", "starting_structure": "a guess, made by putting other elements into another crystal's structure, and relaxing or resizing it with learned potentials"}, "values": {"filled_shells": {"Bi 6s": {"electrons_per_atom": 1.8, "centre_eV": -7.82, "lower_mark_eV": -9.5, "upper_mark_eV": -0.7}, "Bi 6p": {"electrons_per_atom": 1.1, "centre_eV": -4.14, "lower_mark_eV": -5.4, "upper_mark_eV": -1.8}, "Mo 4d": {"electrons_per_atom": 3.4, "centre_eV": -4.06, "lower_mark_eV": -5.2, "upper_mark_eV": -2.6}, "O 2p": {"electrons_per_atom": 4.8, "centre_eV": -2.45, "lower_mark_eV": -4.8, "upper_mark_eV": -0.7}}, "shares_within_0.3_eV_of_the_valence_band_top_percent": {"O 2p": 80, "Bi 6s": 14, "Mo 4d": 2, "Bi 6p": 1, "the rest": 2}, "shares_within_0.3_eV_of_the_conduction_band_bottom_percent": {"Mo 4d": 54, "O 2p": 25, "Bi 6p": 14, "Sr 4d": 1, "the rest": 6}, "shares_of_the_highest_filled_state_percent": {"O 2p": 78, "Bi 6s": 18, "Bi 6p": 1, "Mo 4d": 1, "the rest": 2}, "shares_of_the_lowest_empty_state_percent": {"Mo 4d": 54, "O 2p": 21, "Bi 6p": 18, "the rest": 8}}, "ground_state": {"method": "r²SCAN", "program": "our DFT code", "energy_above_hull_meV_per_atom": 5, "magnetic_order": "none"}, "notes_on_the_results": {"notes": ["The remaining notes are on the crystal's structure and ground state.", "The ground state's band edges weren't searched for again with spin–orbit coupling, so its gap with that may be too wide.", "Without spin–orbit coupling, a wide gap in r²SCAN of an oxide of Bi is typically within about 10% of the measured edge of absorption."]}, "run_times": {"this_property": ["Our DFT code, r²SCAN single point with density of states, 2 runs (46 atoms, 75 k-points, 432-point k-mesh for the density of states): 3.4 to 4.1 min each on 16 vCPUs (AMD EPYC).", "Of these, the runs added for the analysis of the shells (methods run: r²SCAN) used 66 vCPU-minutes.", "Of these, the runs added for the analysis of the band edges (methods run: r²SCAN) used 55 vCPU-minutes.", "A calculation may also rest on runs that weren't added for it."]}}